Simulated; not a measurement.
{"series": "Adsorption of chlorinating gases on amorphous InGaZnO₄ with 6.9 OH per nm²", "what_changes": "the gas", "about": "These values are gathered from the members' own records, and the series may have further members that aren't given here. A pair of members is compared in the methods that have both. The methods disagree on it if two put it in opposite orders, each by more than any stated margin, and it's otherwise too close to tell if one is within that margin. Signs are counted likewise. A percentage is null where the mean size is within the margin. Agreement between methods doesn't show that they're right.", "quantities": [{"quantity": "adsorption energy, in eV", "methods_and_checks": ["Plane-wave PAW DFT, with one adsorbate in a periodic slab's cell. A learned potential proposed the poses, r²SCAN+rVV10 relaxed the best, and the other functionals took its lowest structure, which they relaxed again on metals and left as it was elsewhere, so another form may be lower in them. Each value is for the lowest structure found in which the adsorbate stays whole, counted from the clean slab and the free adsorbate, and is negative for binding. A member that reacted in every start, or in effect in its lowest structure, is missing. Reactions weren't searched for and no barrier was calculated, so a member with no remark on a lower product may be only metastable too. Members can also differ in their cell, as each one's coverage shows, and unlike surfaces in their slab's thickness and in how fully they're ended."], "members": [{"member": "HCl", "note": "0.9 per nm²; hydrogen-bonded; counted from a metastable form of the clean slab; the search also met a lower product of a reaction, at -1.65 eV in r²SCAN+rVV10; its class is unchecked against measurements", "r²SCAN+rVV10": -0.48, "rev-vdW-DF2": -0.43, "RPBE-D3": -0.43, "HSE06-D3": -0.48, "ωB97M-V": -0.38}, {"member": "Cl2", "note": "0.9 per nm²; Cl partly bonded to the surface's O at 2.24 Å, hydrogen-bonded; counted from a metastable form of the clean slab; its class is unchecked against measurements", "r²SCAN+rVV10": -0.64, "rev-vdW-DF2": -0.59, "RPBE-D3": -0.54, "HSE06-D3": -0.54, "ωB97M-V": -0.37}, {"member": "BCl3", "note": "0.9 per nm²; B bonded to the surface's O at 1.37 Å, hydrogen-bonded, with 3 Zn–O and 1 O–H bonds of the slab opened, reaching below the outermost atoms; counted from a metastable form of the clean slab; its class is unchecked against measurements", "r²SCAN+rVV10": -2.42, "rev-vdW-DF2": -2.04, "RPBE-D3": -1.89, "HSE06-D3": -2.47, "ωB97M-V": -2.45}], "agreement": {"margin": 0.05, "all methods": {"on_each_member's_sign": {"agree": 3, "disagree": 0}, "on_each_pair's_order": {"agree": 2, "disagree": 0, "too_close_to_tell": 1}}, "rev-vdW-DF2 against r²SCAN+rVV10": {"on_each_member's_sign": {"agree": 3, "disagree": 0}, "on_each_pair's_order": {"agree": 3, "disagree": 0}, "mean_difference": 0.16, "mean_absolute_difference_as_percent_of_the_mean_size": 13.6, "mean_absolute_difference_in_changes_between_members_as_percent_of_their_mean_size": 17.0}, "RPBE-D3 against r²SCAN+rVV10": {"on_each_member's_sign": {"agree": 3, "disagree": 0}, "on_each_pair's_order": {"agree": 3, "disagree": 0}, "mean_difference": 0.227, "mean_absolute_difference_as_percent_of_the_mean_size": 19.2, "mean_absolute_difference_in_changes_between_members_as_percent_of_their_mean_size": 24.7}, "HSE06-D3 against r²SCAN+rVV10": {"on_each_member's_sign": {"agree": 3, "disagree": 0}, "on_each_pair's_order": {"agree": 3, "disagree": 0}, "mean_difference": 0.0167, "mean_absolute_difference_as_percent_of_the_mean_size": 4.2, "mean_absolute_difference_in_changes_between_members_as_percent_of_their_mean_size": 7.7}, "ωB97M-V against r²SCAN+rVV10": {"on_each_member's_sign": {"agree": 3, "disagree": 0}, "on_each_pair's_order": {"agree": 2, "disagree": 0, "too_close_to_tell": 1}, "mean_difference": 0.113, "mean_absolute_difference_as_percent_of_the_mean_size": 11.3, "mean_absolute_difference_in_changes_between_members_as_percent_of_their_mean_size": 15.5}}}]}